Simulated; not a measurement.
{"material": "Fd-3m SrPd₂(110) on Fm-3m Mg₂Ge(110)", "family": "metals on semiconductors and insulators", "design": {"substrate": "Mg2Ge", "film": "SrPd2", "fit": 1}, "method": "One abrupt interface between two stoichiometric slabs in vacuum, at 0 K, with the film strained to the substrate. Indices are on the axes of each space group's standard setting. Each crystal was relaxed beforehand in r²SCAN+rVV10 in VASP. The learned potential PET-MAD ranked its faces and endings, and with D3 chose the arrangement, and but for magnetic metals and some other magnets set the film's thinning and inner displacements and each slab's far face, which DFT holds as they are. r²SCAN+rVV10 in our DFT code (PAW, 480 eV, dipole correction) relaxed up to 6 Å on each side of the interface, and the same atoms of each slab alone, for up to three pairs of endings. The values are those of the pair with the highest work of separation less the cost of its two cuts, which is the potential's less what the bare slabs gain in DFT. Band edges are those of the unstrained bulk crystals in HSE06, plus any spin–orbit shift from r²SCAN in VASP, lined up by the atoms' potentials in each slab's middle, and followed to the interface along any field there.", "check_against_measurements": {"summary": "The barriers were compared with published measurements on 249 pairs, whatever face was measured and with a pair's two barriers related by its measured gap, and were 0.45 eV off for electrons and 0.53 for holes (root mean square), with the largest misses on wide gaps. Their differences between two substrates under one metal beat predicting none, though for electrons only narrowly without the gaps of over 5 eV, but those between two metals on one substrate didn't: they were 0.44 eV off against 0.38, though 70% of those measured at 0.2 eV or more had the right sign. The works were compared with those of 62 pairs, mostly from liquid drops on ceramics or glass and then raised by 28% (the median by which the solid metals' calculated surface energies exceed their liquids' measured surface tensions), and were 0.76 J/m² too high on average, most of all on nitrides, SiC and diamond, and their differences were worse than predicting none (1.04 against 0.54 J/m²). The dipole is unchecked. Where two metals' barriers were calculated to differ by 0.65 eV or more, the measured difference was typically a third of that, so a ranking of metals is the calculation's, and may not hold in real contacts. The 25 electron barriers that were calculated at 0.6 eV or less, with 1.5 eV or more for holes, were 0.5 eV too low on average. About a fifth of the library was added after this comparison: most of its magnets, ordered alloys and semimetals, every crystal of over 24 atoms, and those with Pr, Nd or a noble gas. Eleven electron barriers with those metals, seven of them Cr's, were then 0.77 eV off, or 0.43 without Cr on BN, which was 2.2 eV too low. Three more were stopped unfinished.", "properties": {"electron barrier": {"bar": "missed, with an error in a change of substrate of 0.63 eV, against a bar of 0.40 and 1.31 for predicting no change", "least_change_taken_as_resolved": "0.65 eV"}, "hole barrier": {"bar": "missed, with an error in a change of substrate of 0.80 eV, against a bar of 0.40 and 1.71 for predicting no change", "least_change_taken_as_resolved": "0.8 eV"}}, "failed": {"a barrier's change between two metals on one substrate": "an error of 0.44 eV, against a bar of 0.40 and 0.38 for predicting no change", "work of separation": "an error in a change of 1.04 J/m², against a bar of 0.45 and 0.54 for predicting no change"}}, "known_limit": "Against measurements of liquid metals on crystals with a gap, this method's works of separation did worse than predicting no change. They are those of ideal, clean faces, and can be many times the measured ones, above all on diamond, SiC and nitrides. Our DFT code often warns that a k-mesh, which is shifted off Γ, lacks the crystal's symmetry. For 107 bulk crystals with that warning, the HSE06 gaps were within 0.1 eV of VASP's. Its effect on the slabs is untested.", "warnings": ["Nothing tests how far the two crystals would react in time, or whether this interface could be grown. Other faces, endings or oxygen contents can give very different values."], "caution": "Some of these results are doubtful; see the notes after them.", "substrate": {"formula": "Mg2Ge", "space_group": "Fm-3m", "lattice_lengths_A": [6.343, 6.343, 6.343], "face": "(110)", "cells_in_the_ending": 1, "outer_planes_before_relaxing": "Mg₂Ge, Mg₂Ge at 2.2 Å", "on_the_relaxed_bare_face": "each element's outermost atom lies at a depth of 0.0 Å for Ge and 0.1 Å for Mg", "hse06_gap_eV": 0.42, "r2scan_rvv10_gap_without_spin_orbit_coupling_eV": 0.39, "spin_orbit_coupling_included": true, "bare_ionisation_energy_eV": 4.13, "bare_electron_affinity_eV": 3.71}, "film": {"formula": "SrPd2", "space_group": "Fd-3m", "lattice_lengths_A": [7.834, 7.834, 7.834], "face": "(110)", "cells_in_the_ending": 1, "outer_planes_before_relaxing": "Pd₂, Sr₂Pd₂ at 1.4 Å, Pd₂ at 2.8 Å", "on_the_relaxed_bare_face": "each element's outermost atom lies at a depth of 0.0 Å for Pd and 0.9 Å for Sr", "note": "The lattice lengths are the unstrained crystal's, and the bare levels the strained film's.", "bare_work_function_eV": 3.85}, "fit": "2 cells of SrPd₂(110) on 3 of Mg₂Ge(110), with [001] along [1-1-2], in 85.3 Å² and 150 atoms; the film is strained by −0.8% and −0.8% in the plane and +1.0% along its normal", "values": {"electron_barrier_eV": 0.26, "hole_barrier_eV": 0.16, "work_of_separation_J_per_m2": 2.05, "shortest_distance_across_A": 2.39, "interface_dipole_eV": -0.12}, "standard_errors": {}, "definitions": {"electron_barrier_eV": "The substrate's conduction edge less the Fermi level.", "hole_barrier_eV": "The Fermi level less the substrate's valence edge.", "work_of_separation_J_per_m2": "The energy to part the interface into two relaxed slabs, with the film still strained.", "shortest_distance_across_A": "The shortest distance between an atom of the substrate and one of the film.", "interface_dipole_eV": "How far joining raises the film's levels against the substrate's, from where a common vacuum level puts them."}, "search": ["the learned potential PET-MAD, with D3's dispersion, relaxed 30 placings of 3 pairs of endings, and has a work of separation of 2.22 J/m² for this one", "Mg₂Ge ends, before relaxing and in one cell of its face, in Mg₂Ge, Mg₂Ge at 2.2 Å", "SrPd₂ ends, before relaxing and in one cell of its face, in Pd₂, Sr₂Pd₂ at 1.4 Å, Pd₂ at 2.8 Å"], "other_endings": ["in the same DFT with SrPd₂ ending in Pd, Sr₂Pd₂ at 1.4 Å, Pd₂ at 2.8 Å (the cut goes through a plane of Pd₂, and leaves it partly filled, with Pd), which ranks 0.31 J/m² behind: electron barrier 0.31 eV, hole barrier 0.11 eV, dipole −0.50 eV and work of separation 1.70 J/m², with a bare work function of 3.51 eV for SrPd₂ and Pd–Mg nearest across (its joined cell's furthest atom, of Mg, moved 1.11 Å)", "in the same DFT with SrPd₂ ending in Sr₂Pd₂, Pd₂ at 1.4 Å, Sr₂Pd₂ at 2.8 Å, which ranks 0.48 J/m² behind: electron barrier 0.20 eV, hole barrier 0.22 eV, dipole −1.06 eV and work of separation 1.56 J/m², with a bare work function of 2.85 eV for SrPd₂ and Pd–Mg nearest across (its joined cell's furthest atom, of Mg, moved 0.63 Å)"], "bonding": "shortest distance across 2.39 Å (Pd–Ge, the film's atom first); contacts within 1.17 times their covalent radii and 0.7 Å of both atoms' shortest: Pd–Ge 7.0 per nm² at 2.39–2.59 Å, Pd–Mg 21.1 per nm² at 2.60–3.22 Å, Sr–Ge 1.2 per nm² at 3.19 Å, Sr–Mg 4.7 per nm² at 3.22–3.34 Å", "structure": {"cell_A": [[4.485, 6.342, 0.0], [-8.97, 6.342, 0.0], [0.0, 0.0, 48.0]], "symbols": "Mg Mg Ge Mg Mg Ge Mg Mg Ge Mg Mg Ge Mg Mg Ge Mg Mg Ge Mg Mg Ge Mg Mg Ge Mg Mg Ge Mg Mg Ge Mg Mg Ge Mg Mg Ge Mg Mg Ge Mg Mg Ge Mg Mg Ge Mg Mg Ge Mg Mg Ge Mg Mg Ge Mg Mg Ge Mg Mg Ge Mg Mg Ge Mg Mg Ge Mg Mg Ge Mg Mg Ge Mg Mg Ge Mg Mg Ge Mg Mg Ge Mg Mg Ge Mg Mg Ge Mg Mg Ge Sr Sr Pd Pd Pd Pd Sr Sr Pd Pd Pd Pd Sr Sr Pd Pd Pd Pd Sr Sr Pd Pd Pd Pd Sr Sr Pd Pd Pd Pd Sr Sr Pd Pd Pd Pd Sr Sr Pd Pd Pd Pd Sr Sr Pd Pd Pd Pd Sr Sr Pd Pd Pd Pd Sr Sr Pd Pd Pd Pd", "substrate_atoms": 90, "positions_from_the_learned_potential_A": [[-4.48, 10.97, 6.94], [-4.48, 8.06, 6.94], [-2.24, 9.51, 6.85], [-2.24, 7.95, 9.09], [-2.24, 11.07, 9.09], [-4.48, 6.34, 9.06], [-4.48, 11.1, 11.36], [-4.48, 7.93, 11.36], [-2.24, 9.51, 11.36], [-2.24, 7.93, 13.6], [-6.73, 4.76, 13.6], [-4.48, 6.34, 13.6], [-4.48, 11.1, 15.84], [-4.48, 7.93, 15.84], [-2.24, 9.51, 15.84], [-2.24, 7.93, 18.09], [-2.24, 11.1, 18.09], [-4.48, 6.34, 18.09], [-4.48, 11.1, 20.33], [-4.48, 7.93, 20.33], [-2.24, 9.51, 20.33], [-2.15, 7.93, 22.56], [-2.34, 11.1, 22.59], [-4.49, 6.31, 22.47], [-4.42, 11.22, 25.23], [-4.47, 8.07, 24.39], [-2.25, 9.53, 24.81], [-2.43, 7.78, 26.87], [-6.37, 4.62, 27.33], [-4.6, 6.37, 26.4], [0.0, 4.63, 6.94], [0.0, 1.71, 6.94], [-6.73, 9.51, 6.85], [-6.73, 7.95, 9.09], [2.24, 4.73, 9.09], [0.0, 0.0, 9.06], [-0.0, 4.76, 11.36], [0.0, 1.59, 11.36], [2.24, 3.17, 11.36], [-6.73, 7.93, 13.6], [2.24, 4.76, 13.6], [0.0, 0.0, 13.6], [-0.0, 4.76, 15.84], [0.0, 1.59, 15.84], [2.24, 3.17, 15.84], [-6.73, 7.93, 18.09], [2.24, 4.76, 18.09], [0.0, 0.0, 18.09], [-0.0, 4.76, 20.33], [0.0, 1.59, 20.33], [2.24, 3.17, 20.33], [-6.8, 7.94, 22.53], [2.28, 4.81, 22.6], [-0.0, 0.03, 22.68], [-0.2, 4.8, 24.86], [0.17, 1.67, 24.99], [2.26, 3.28, 24.72], [-5.44, 8.83, 27.02], [1.89, 4.76, 26.92], [-8.19, 7.08, 27.58], [-4.48, 4.63, 6.94], [0.0, 8.06, 6.94], [-2.24, 3.17, 6.85], [-2.24, 1.61, 9.09], [-2.24, 4.73, 9.09], [0.0, 6.34, 9.06], [-4.48, 4.76, 11.36], [-0.0, 7.93, 11.36], [-2.24, 3.17, 11.36], [2.24, 7.93, 13.6], [-2.24, 4.76, 13.6], [0.0, 6.34, 13.6], [-4.48, 4.76, 15.84], [-0.0, 7.93, 15.84], [-2.24, 3.17, 15.84], [2.24, 7.93, 18.09], [-2.24, 4.76, 18.09], [0.0, 6.34, 18.09], [-4.48, 4.76, 20.33], [-0.0, 7.93, 20.33], [-2.24, 3.17, 20.33], [-2.24, 1.59, 22.65], [-2.2, 4.75, 22.54], [0.01, 6.34, 22.58], [-4.49, 4.6, 24.55], [0.03, 7.88, 25.01], [-2.24, 3.07, 24.91], [-2.06, 1.59, 27.35], [-2.98, 4.41, 27.31], [-0.21, 6.25, 27.21], [1.47, 6.34, 41.15], [-2.23, 5.86, 41.14], [-4.87, 4.51, 40.75], [-2.62, 2.93, 40.75], [-0.45, 8.38, 39.7], [-4.8, 6.99, 39.7], [-3.18, 4.53, 38.15], [-2.07, 10.84, 38.15], [-0.38, 6.1, 38.26], [-2.62, 7.69, 38.26], [-0.36, 3.75, 36.82], [-0.4, 8.45, 36.82], [-3.18, 9.28, 35.44], [-2.07, 6.09, 35.44], [-4.86, 4.52, 35.44], [-2.62, 2.93, 35.44], [-0.38, 8.48, 34.04], [-0.38, 3.72, 34.04], [-3.2, 4.51, 32.65], [2.42, 7.7, 32.69], [-0.37, 6.1, 32.65], [-2.62, 7.69, 32.66], [-0.41, 3.67, 31.26], [-0.34, 8.52, 31.25], [1.39, 6.17, 29.95], [-2.01, 6.11, 29.95], [-4.87, 4.49, 29.75], [-2.61, 2.99, 29.73], [-0.33, 8.49, 28.36], [-0.39, 3.96, 28.36], [-3.01, 9.52, 41.15], [-6.72, 9.04, 41.14], [-0.38, 1.34, 40.75], [-7.1, 6.1, 40.75], [-4.93, 11.55, 39.7], [-0.31, 3.82, 39.7], [-7.66, 7.7, 38.15], [2.41, 7.67, 38.15], [-4.86, 9.27, 38.26], [1.86, 4.52, 38.26], [-4.84, 6.92, 36.82], [-4.88, 11.62, 36.82], [1.3, 6.11, 35.44], [-6.55, 9.26, 35.44], [-0.38, 1.34, 35.44], [-7.11, 6.1, 35.44], [-4.87, 11.65, 34.04], [-4.87, 6.89, 34.04], [-7.71, 7.65, 32.68], [-2.06, 10.85, 32.68], [-4.87, 9.28, 32.64], [1.86, 4.51, 32.64], [-4.93, 6.84, 31.35], [-4.84, 11.68, 31.2], [-3.18, 9.35, 29.95], [-6.7, 9.16, 29.95], [-0.44, 1.37, 29.63], [-7.09, 6.1, 29.66], [-4.84, 11.34, 28.23], [-4.66, 6.97, 28.69]], "relaxed_positions_A": [[-4.48, 10.97, 6.94], [-4.48, 8.06, 6.94], [-2.24, 9.51, 6.85], [-2.24, 7.95, 9.09], [-2.24, 11.07, 9.09], [-4.48, 6.34, 9.06], [-4.48, 11.1, 11.36], [-4.48, 7.93, 11.36], [-2.24, 9.51, 11.36], [-2.24, 7.93, 13.6], [-6.73, 4.76, 13.6], [-4.48, 6.34, 13.6], [-4.48, 11.1, 15.84], [-4.48, 7.93, 15.84], [-2.24, 9.51, 15.84], [-2.24, 7.93, 18.09], [-2.24, 11.1, 18.09], [-4.48, 6.34, 18.09], [-4.48, 11.1, 20.33], [-4.48, 7.93, 20.33], [-2.24, 9.51, 20.33], [-2.16, 7.91, 22.54], [-2.33, 11.1, 22.58], [-4.49, 6.31, 22.47], [-4.44, 11.17, 25.2], [-4.46, 8.03, 24.43], [-2.24, 9.52, 24.8], [-2.4, 7.83, 26.89], [-6.42, 4.69, 27.35], [-4.5, 6.34, 26.47], [0.0, 4.63, 6.94], [0.0, 1.71, 6.94], [-6.73, 9.51, 6.85], [-6.73, 7.95, 9.09], [2.24, 4.73, 9.09], [0.0, 0.0, 9.06], [0.0, 4.76, 11.36], [0.0, 1.59, 11.36], [2.24, 3.17, 11.36], [-6.73, 7.93, 13.6], [2.24, 4.76, 13.6], [0.0, 0.0, 13.6], [0.0, 4.76, 15.84], [0.0, 1.59, 15.84], [2.24, 3.17, 15.84], [-6.73, 7.93, 18.09], [2.24, 4.76, 18.09], [0.0, 0.0, 18.09], [0.0, 4.76, 20.33], [0.0, 1.59, 20.33], [2.24, 3.17, 20.33], [-6.8, 7.93, 22.53], [2.28, 4.79, 22.58], [-0.0, 0.01, 22.67], [-0.19, 4.77, 24.87], [0.13, 1.63, 24.96], [2.25, 3.24, 24.72], [-5.46, 8.81, 27.08], [1.88, 4.7, 26.97], [-8.07, 7.27, 27.73], [-4.48, 4.63, 6.94], [0.0, 8.06, 6.94], [-2.24, 3.17, 6.85], [-2.24, 1.61, 9.09], [-2.24, 4.73, 9.09], [0.0, 6.34, 9.06], [-4.48, 4.76, 11.36], [0.0, 7.93, 11.36], [-2.24, 3.17, 11.36], [2.24, 7.93, 13.6], [-2.24, 4.76, 13.6], [0.0, 6.34, 13.6], [-4.48, 4.76, 15.84], [0.0, 7.93, 15.84], [-2.24, 3.17, 15.84], [2.24, 7.93, 18.09], [-2.24, 4.76, 18.09], [0.0, 6.34, 18.09], [-4.48, 4.76, 20.33], [0.0, 7.93, 20.33], [-2.24, 3.17, 20.33], [-2.24, 1.57, 22.64], [-2.21, 4.74, 22.55], [0.01, 6.32, 22.59], [-4.49, 4.61, 24.57], [0.03, 7.85, 24.97], [-2.24, 3.05, 24.94], [-1.98, 1.53, 27.39], [-3.04, 4.29, 27.38], [-0.2, 6.26, 27.23], [1.46, 6.38, 41.23], [-2.24, 5.9, 41.22], [-4.88, 4.55, 40.82], [-2.63, 2.96, 40.82], [-0.46, 8.42, 39.77], [-4.81, 7.02, 39.77], [-3.19, 4.56, 38.22], [-2.08, 10.88, 38.22], [-0.39, 6.14, 38.33], [-2.63, 7.72, 38.33], [-0.37, 3.78, 36.89], [-0.41, 8.48, 36.89], [-3.19, 9.31, 35.51], [-2.08, 6.13, 35.51], [-4.87, 4.55, 35.51], [-2.63, 2.96, 35.51], [-0.39, 8.51, 34.11], [-0.39, 3.76, 34.11], [-3.2, 4.55, 32.71], [2.41, 7.73, 32.75], [-0.38, 6.14, 32.71], [-2.63, 7.72, 32.72], [-0.42, 3.72, 31.33], [-0.37, 8.54, 31.32], [1.4, 6.2, 29.99], [-2.05, 6.12, 29.97], [-4.91, 4.5, 29.83], [-2.63, 2.99, 29.82], [-0.33, 8.47, 28.46], [-0.43, 3.96, 28.41], [-3.02, 9.55, 41.23], [-6.73, 9.07, 41.22], [-0.39, 1.38, 40.82], [-7.11, 6.13, 40.82], [-4.94, 11.59, 39.77], [-0.32, 3.85, 39.77], [-7.67, 7.73, 38.22], [2.4, 7.7, 38.22], [-4.87, 9.31, 38.33], [1.85, 4.55, 38.33], [-4.85, 6.96, 36.89], [-4.89, 11.66, 36.89], [1.29, 6.14, 35.51], [-6.56, 9.3, 35.51], [-0.39, 1.38, 35.51], [-7.12, 6.13, 35.51], [-4.88, 11.69, 34.11], [-4.88, 6.93, 34.11], [-7.7, 7.68, 32.74], [-2.07, 10.87, 32.72], [-4.88, 9.31, 32.72], [1.85, 4.55, 32.71], [-4.91, 6.9, 31.42], [-4.86, 11.72, 31.28], [-3.23, 9.4, 29.96], [-6.7, 9.23, 30.02], [-0.44, 1.43, 29.75], [-7.09, 6.13, 29.79], [-4.79, 11.49, 28.09], [-4.71, 6.95, 28.77]], "largest_force_eV_per_A": 0.043}, "notes_on_the_results": {"warnings": ["The joined cell has rearranged, moving an atom of Mg in Mg₂Ge by 1.6 Å, and another search could end elsewhere."]}, "run_times": ["structure search with the learned potential PET-MAD and D3 (150 atoms): 266 s on 16 vCPUs (AMD EPYC).", "r²SCAN+rVV10 potentials and edges of a bulk crystal in our DFT code (3 atoms): 4 s on 16 vCPUs (AMD EPYC).", "HSE06 band edges of a bulk crystal in our DFT code (3 atoms): 9 s on 16 vCPUs (AMD EPYC).", "r²SCAN+rVV10 relaxation of a slab in our DFT code, 7 runs (60 to 150 atoms): 44 to 801 s each on 16 vCPUs (AMD EPYC, Intel Xeon).", "r²SCAN+rVV10 single point of a slab in our DFT code, 7 runs (60 to 150 atoms): 87 to 935 s each on 16 vCPUs (AMD EPYC, Intel Xeon)."]}